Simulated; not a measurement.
{"reaction": "Ru(cod)(CO)2 + SiH4 → RuH(SiH3)(cod)(CO)2", "what": "Oxidative addition in the gas: the metal inserts into the Si–H bond of SiH4.", "abbreviations": {"cod": "1,5-cyclooctadiene, C8H12"}, "about": "One reaction of two uncharged molecules in the gas. The first is a precursor for atomic layer or chemical vapour deposition, a fragment of one or the product of its earlier exchanges, and the other a co-reactant, etchant, by-product or radical that it may meet. Such reactions run where doses overlap, and are only analogues of those on a surface. The reaction was listed by rule, so the same pair may react faster in another way, and its molecules may never have been made. Each is taken as a monomer, though some, such as BH3 and many of Al's, dimerise. Formulas show which atoms are joined, and no multiple bonds.", "method": {"program": "PySCF 2.15.1, in Gaussian basis sets with density fitting. Elements beyond Kr have scalar-relativistic core potentials, and lighter ones no relativity.", "search": "The learned potential OrbMol-v2 searched each molecule's shapes, conformers and spins. It sought the path from random guesses with the bonds half made, and by drawing the free molecules together, and followed each saddle down on both sides. Isomers of one complex are taken to interconvert freely.", "structures": "The lowest few forms of each molecule and the lowest path's saddles were relaxed in ωB97X-D3(BJ), in def2-TZVP with def2-SVP on C and H. So were that path's intermediates, and the reactants' complex and the deepest one where the potential binds them by over 34 kJ/mol, in one whole spin. That functional also gave the harmonic vibrations (by finite differences), the dipoles, the Mayer bond orders and the Hirshfeld charges, whose free atoms are spherical, spin-restricted Hartree–Fock ones.", "energies": "Single points on those structures in def2-TZVPD, with no counterpoise correction. ωB97M-V is the main method, and each molecule has the spin that is lowest in it. Open shells are unrestricted, and so is a singlet saddle, pair's complex or molecule with a partly filled d shell, where ωB97X-D3(BJ) finds that lower. Those states were tested for stability only in that functional, from which the others start. The d⁰ molecules of Cr, Ru and Os were tested too, unless a doubt says otherwise, but are taken as open shells only where all four functionals prefer that by 8 kJ/mol or more, since exact exchange favours it. Other singlet molecules are restricted and untested. r²SCAN has no exact exchange, and usually puts barriers too low. Spin–orbit coupling is left out, but for the levels of free O, OH and halogen atoms, which are from separate first-order PBE0 runs in our DFT code.", "thermal_terms": "Ideal gases at 1 bar, of rigid rotors with unscaled harmonic vibrations, each in one conformer. The entropy of modes under about 100 cm⁻¹ is damped by Grimme's formula. All the methods share these terms.", "rates": "Transition-state theory from the free reactants over each saddle, with Eckart's tunnelling. That is in series with their meeting, as hard spheres 5 Å across, and with the products' parting, by detailed balance with such a meeting (or for a single product, with its falling apart at kT/h). They're forward rates, in the limit of high pressure, with any complex in a steady state. An error of 10 kJ/mol changes one eightfold at 300 °C. The shared entropies' error can be tenfold too, and isn't in the spread."}, "known_errors": ["Against measurements on small molecules, ωB97M-V missed three of our five marks. Its reaction enthalpies are off by 7 kJ/mol on average (8%) in 27 cases with no transition metal, which passed, and by 20 (24%) in 14 with one, which missed. Its 16 rates of abstraction are off threefold on average, which passed. Its 12 other rates are off twentyfold, and their changes between like cases by 106%, which missed. The worst are its only two of transition metals: Ti(NMe2)4 with NH3 is ten million times too slow, for no known reason, and Fe(CO)4 with H2, which changes spin, 20,000 times too fast. Its 20 activation energies are off by 7 kJ/mol (42%), which missed. In that order CCSD(T), which lacks that Ti case, is off by 6%, 16%, elevenfold, eightfold and 21%. Four more cases have no calculated rate. Nearly all the rates are of silanes and germanes, and none is of Mo, W, Ru, Rh or Ir, nor of an exchange between centres, a silylation, an addition to an oxo or a transfer of O.", "In 47 random cases with a rate, most of them small, a separate search from other random starts gave one over ten times higher in 1 (2%), by 300,000 times, and over ten times lower in 2.", "DFT refines only the potential's lowest saddle for a stage, unless that fails. "], "molecules": {"Ru(cod)(CO)2": {"spin": "singlet", "charges_e": ["Ru +0.24"], "dipole_D": 3.51, "symmetry_number": 1}, "SiH4": {"spin": "singlet", "reacting_bonds": ["Si–H 1.48 Å, order 0.96"], "charges_e": ["Si +0.29"], "dipole_D": 0.0, "symmetry_number": 12}, "RuH(SiH3)(cod)(CO)2": {"search": "This form is from a further search, which started from a minimum that was met in seeking a path to it. It's 3 kJ/mol under the first search's in ωB97M-V, from which the path was sought.", "spin": "singlet", "reacting_bonds": ["Ru–Si 2.42 Å, order 0.81", "Ru–H 1.61 Å, order 0.78"], "charges_e": ["Ru +0.24"], "dipole_D": 4.45, "symmetry_number": 1}}, "the_parted_bond_in_the_product": "Si–H 2.37 Å, order 0.12", "reaction_enthalpy_at_298_K_kJ_mol": {"ωB97M-V": -135.8, "PW6B95-D3(BJ)": -112.9, "PBE0-D3(BJ)": -123.7, "r²SCAN-D4": -110.0, "range": "25.8 kJ/mol, 21% of their mean size", "signs": "agree"}, "of_which_zero_point_kJ_mol": 13.8, "reaction_entropy_at_298_K_J_mol_K": -165.8, "ωB97M-V_reaction_free_energy_at_1_bar_kJ_mol": {"100 °C": -74.0, "200 °C": -57.7, "300 °C": -41.6, "400 °C": -25.7}, "paths": [{"whole_spin": "singlet", "tries": 88, "path": "The lowest found. A lower one may exist.", "stages": [{"no_barrier": "On the potential the free reactants can fall together into the product with no barrier. ωB97X-D3(BJ) single points at 25 places on that approach, from +7 to -161 kJ/mol over those molecules in their lowest spins, show none over 4 kJ/mol, though one between two of them wouldn't show, and that functional and basis tend to bind more than ωB97M-V does."}]}], "rates": {"no_saddle": "The methods enter only by the reaction's free energy, so their agreement says nothing of the rate's error.", "°C": [100, 200, 300, 400], "log10_rate_constant_cm3_per_molecule_and_s": {"hard spheres": [-9.4, -9.3, -9.3, -9.3]}, "ωB97M-V_log10_chance_per_collision": [0.0, 0.0, 0.0, 0.0], "ωB97M-V_limited_at_300_°C_by": "the reactants' meeting, so this is only a ceiling, and the need to line up can make the real rate far lower"}, "doubts": ["A single product has to lose its energy in collisions, so at a reactor's low pressure the rate can be far lower, or the product may fall apart in another way."], "run_times": ["search over shapes, conformers and spins, with the learned potential OrbMol-v2, 2 runs (25 to 30 atoms): 94 to 195 s each on 16 vCPUs (AMD EPYC, Intel Xeon).", "ωB97X-D3(BJ) relaxations and vibrations, and single points in four functionals, in PySCF, 3 runs (25 to 30 atoms): 3,634 to 10,494 s each on 16 vCPUs (AMD EPYC).", "search over shapes, conformers and spins, with the learned potential OrbMol-v2 (5 atoms): 13 s on 4 vCPUs (Intel Xeon).", "ωB97X-D3(BJ) relaxations and vibrations, and single points in four functionals, in PySCF (5 atoms): 24 s on 4 vCPUs (AMD EPYC).", "search for a reaction's path, with the learned potential OrbMol-v2 (30 atoms): 1,595 s on 16 vCPUs (AMD EPYC).", "ωB97X-D3(BJ) single points along a path, in PySCF (30 atoms): 1,920 s on 16 vCPUs (Intel Xeon)."]}